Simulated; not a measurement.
{"material": "I4₁/amd Sn(110) on Pnma SnSe(100)", "family": "metals on semiconductors and insulators", "design": {"substrate": "SnSe", "film": "Sn", "fit": 1}, "method": "One abrupt interface between two stoichiometric slabs in vacuum, at 0 K, with the film strained to the substrate. Indices are on the axes of each space group's standard setting. Each crystal was relaxed beforehand in r²SCAN+rVV10 in VASP. The learned potential PET-MAD ranked its faces and endings, and with D3 chose the arrangement, and but for magnetic metals and some other magnets set the film's thinning and inner displacements and each slab's far face, which DFT holds as they are. r²SCAN+rVV10 in our DFT code (PAW, 480 eV, dipole correction) relaxed up to 6 Å on each side of the interface, and the same atoms of each slab alone, for up to three pairs of endings. The values are those of the pair with the highest work of separation less the cost of its two cuts, which is the potential's less what the bare slabs gain in DFT. Band edges are those of the unstrained bulk crystals in HSE06, plus any spin–orbit shift from r²SCAN in VASP, lined up by the atoms' potentials in each slab's middle, and followed to the interface along any field there.", "check_against_measurements": {"summary": "The barriers were compared with published measurements on 249 pairs, whatever face was measured and with a pair's two barriers related by its measured gap, and were 0.45 eV off for electrons and 0.53 for holes (root mean square), with the largest misses on wide gaps. Their differences between two substrates under one metal beat predicting none, though for electrons only narrowly without the gaps of over 5 eV, but those between two metals on one substrate didn't: they were 0.44 eV off against 0.38, though 70% of those measured at 0.2 eV or more had the right sign. The works were compared with those of 62 pairs, mostly from liquid drops on ceramics or glass and then raised by 28% (the median by which the solid metals' calculated surface energies exceed their liquids' measured surface tensions), and were 0.76 J/m² too high on average, most of all on nitrides, SiC and diamond, and their differences were worse than predicting none (1.04 against 0.54 J/m²). The dipole is unchecked. Where two metals' barriers were calculated to differ by 0.65 eV or more, the measured difference was typically a third of that, so a ranking of metals is the calculation's, and may not hold in real contacts. The 25 electron barriers that were calculated at 0.6 eV or less, with 1.5 eV or more for holes, were 0.5 eV too low on average. About a fifth of the library was added after this comparison: most of its magnets, ordered alloys and semimetals, every crystal of over 24 atoms, and those with Pr, Nd or a noble gas. Eleven electron barriers with those metals, seven of them Cr's, were then 0.77 eV off, or 0.43 without Cr on BN, which was 2.2 eV too low. Three more were stopped unfinished.", "properties": {"electron barrier": {"bar": "missed, with an error in a change of substrate of 0.63 eV, against a bar of 0.40 and 1.31 for predicting no change", "least_change_taken_as_resolved": "0.65 eV"}, "hole barrier": {"bar": "missed, with an error in a change of substrate of 0.80 eV, against a bar of 0.40 and 1.71 for predicting no change", "least_change_taken_as_resolved": "0.8 eV"}}, "failed": {"a barrier's change between two metals on one substrate": "an error of 0.44 eV, against a bar of 0.40 and 0.38 for predicting no change", "work of separation": "an error in a change of 1.04 J/m², against a bar of 0.45 and 0.54 for predicting no change"}}, "known_limit": "Against measurements of liquid metals on crystals with a gap, this method's works of separation did worse than predicting no change. They are those of ideal, clean faces, and can be many times the measured ones, above all on diamond, SiC and nitrides.", "warnings": ["Nothing tests how far the two crystals would react in time, or whether this interface could be grown. Other faces, endings or oxygen contents can give very different values."], "substrate": {"formula": "SnSe", "space_group": "Pnma", "lattice_lengths_A": [11.486, 4.112, 4.608], "face": "(100)", "cells_in_the_ending": 1, "outer_planes_before_relaxing": "Sn, Se at 0.3 Å, Se at 2.7 Å", "on_the_relaxed_bare_face": "each element's outermost atom lies at a depth of 0.0 Å for Sn and 0.3 Å for Se", "hse06_gap_eV": 0.98, "r2scan_rvv10_gap_without_spin_orbit_coupling_eV": 0.84, "spin_orbit_coupling_included": true, "bare_ionisation_energy_eV": 4.73, "bare_electron_affinity_eV": 3.75}, "film": {"formula": "Sn", "space_group": "I4_1/amd", "lattice_lengths_A": [5.836, 5.836, 3.185], "face": "(110)", "cells_in_the_ending": 1, "outer_planes_before_relaxing": "Sn, Sn at 2.1 Å", "note": "The lattice lengths are the unstrained crystal's, and the bare levels the strained film's.", "bare_work_function_eV": 4.49}, "fit": "3 cells of Sn(110) on 2 of SnSe(100), with [1-1-3] along [011], in 37.9 Å² and 50 atoms; the film is strained by −0.4% and −3.5% in the plane and +1.5% along its normal", "values": {"electron_barrier_eV": 0.63, "hole_barrier_eV": 0.35, "work_of_separation_J_per_m2": 0.46, "shortest_distance_across_A": 3.24, "interface_dipole_eV": 0.11}, "standard_errors": {}, "definitions": {"electron_barrier_eV": "The substrate's conduction edge less the Fermi level.", "hole_barrier_eV": "The Fermi level less the substrate's valence edge.", "work_of_separation_J_per_m2": "The energy to part the interface into two relaxed slabs, with the film still strained.", "shortest_distance_across_A": "The shortest distance between an atom of the substrate and one of the film.", "interface_dipole_eV": "How far joining raises the film's levels against the substrate's, from where a common vacuum level puts them."}, "search": ["the learned potential PET-MAD, with D3's dispersion, relaxed 32 placings, and has a work of separation of 0.45 J/m² for this one", "SnSe ends, before relaxing and in one cell of its face, in Sn, Se at 0.3 Å, Se at 2.7 Å", "Sn ends, before relaxing and in one cell of its face, in Sn, Sn at 2.1 Å"], "other_endings": [], "bonding": "shortest distance across 3.24 Å (Sn–Sn, the film's atom first); contacts within 1.17 times their covalent radii and 0.7 Å of both atoms' shortest: Sn–Sn 2.6 per nm² at 3.24 Å", "structure": {"cell_A": [[4.112, 4.608, 0.0], [-4.112, 4.608, 0.0], [0.0, 0.0, 48.0]], "symbols": "Sn Se Se Sn Sn Se Se Sn Sn Se Se Sn Sn Se Se Sn Sn Se Se Sn Sn Se Se Sn Sn Se Se Sn Sn Se Se Sn Sn Sn Sn Sn Sn Sn Sn Sn Sn Sn Sn Sn Sn Sn Sn Sn Sn Sn", "substrate_atoms": 32, "positions_from_the_learned_potential_A": [[3.07, 4.13, 7.12], [1.01, 2.27, 7.43], [3.07, 4.58, 9.82], [1.01, 1.81, 10.13], [-1.03, 7.48, 12.89], [-3.08, 4.7, 13.22], [-1.03, 7.0, 15.61], [-3.08, 5.17, 15.95], [3.08, 4.04, 18.63], [1.03, 2.22, 18.96], [3.08, 4.52, 21.35], [1.03, 1.74, 21.69], [-1.02, 7.46, 24.44], [-3.08, 4.69, 24.7], [-1.01, 7.06, 27.2], [-3.04, 5.14, 27.44], [-1.04, 4.13, 7.12], [1.01, 6.88, 7.43], [-1.05, 4.58, 9.82], [1.01, 6.42, 10.13], [-1.03, 2.87, 12.89], [1.03, 4.7, 13.22], [-1.03, 2.39, 15.61], [1.03, 5.17, 15.95], [-1.03, 4.04, 18.63], [1.03, 6.82, 18.96], [-1.03, 4.52, 21.35], [1.03, 6.35, 21.69], [-1.03, 2.85, 24.43], [1.03, 4.69, 24.7], [-1.0, 2.42, 27.2], [1.06, 5.18, 27.42], [2.18, 6.32, 40.88], [0.13, 2.48, 38.86], [-1.93, 3.26, 36.71], [0.22, 0.53, 34.66], [2.32, 6.39, 32.46], [0.4, 1.94, 30.5], [2.18, 3.25, 40.88], [0.13, 8.62, 38.86], [2.18, 4.79, 36.71], [0.24, 6.66, 34.64], [2.34, 3.31, 32.49], [0.38, 8.04, 30.45], [-1.93, 4.79, 40.88], [0.13, 5.55, 38.86], [-1.93, 6.33, 36.71], [0.23, 3.6, 34.62], [-1.86, 4.85, 32.49], [0.38, 4.96, 30.55]], "relaxed_positions_A": [[3.07, 4.13, 7.12], [1.01, 2.27, 7.43], [3.07, 4.58, 9.82], [1.01, 1.81, 10.13], [-1.03, 7.48, 12.89], [-3.08, 4.7, 13.22], [-1.03, 7.0, 15.61], [-3.08, 5.17, 15.95], [3.08, 4.04, 18.63], [1.03, 2.22, 18.96], [3.08, 4.52, 21.35], [1.03, 1.74, 21.69], [-1.02, 7.47, 24.41], [-3.08, 4.69, 24.69], [-1.01, 7.04, 27.17], [-3.04, 5.15, 27.44], [-1.04, 4.13, 7.12], [1.01, 6.88, 7.43], [-1.05, 4.58, 9.82], [1.01, 6.42, 10.13], [-1.03, 2.87, 12.89], [1.03, 4.7, 13.22], [-1.03, 2.39, 15.61], [1.03, 5.17, 15.95], [-1.03, 4.04, 18.63], [1.03, 6.82, 18.96], [-1.03, 4.52, 21.35], [1.03, 6.35, 21.69], [-1.03, 2.85, 24.43], [1.02, 4.69, 24.69], [-1.0, 2.42, 27.19], [1.06, 5.18, 27.41], [2.21, 6.19, 40.91], [0.16, 2.34, 38.9], [-1.9, 3.12, 36.74], [0.2, 0.64, 34.68], [2.32, 6.32, 32.47], [0.4, 1.95, 30.48], [2.21, 3.12, 40.91], [0.16, 8.49, 38.9], [2.21, 4.66, 36.74], [0.22, 6.78, 34.66], [2.33, 3.25, 32.48], [0.38, 8.02, 30.41], [-1.9, 4.65, 40.91], [0.16, 5.41, 38.9], [-1.9, 6.19, 36.74], [0.21, 3.71, 34.64], [-1.9, 4.78, 32.48], [0.37, 4.96, 30.56]], "largest_force_eV_per_A": 0.018}, "run_times": ["structure search with the learned potential PET-MAD and D3 (50 atoms): 67 s on 16 vCPUs (AMD EPYC).", "r²SCAN+rVV10 potentials and edges of a bulk crystal in our DFT code (8 atoms): 18 s on 16 vCPUs (AMD EPYC).", "HSE06 band edges of a bulk crystal in our DFT code (8 atoms): 15 s on 16 vCPUs (AMD EPYC).", "r²SCAN+rVV10 relaxation of a slab in our DFT code, 3 runs (18 to 50 atoms): 36 to 529 s each on 16 vCPUs (Intel Xeon).", "r²SCAN+rVV10 single point of a slab in our DFT code, 3 runs (18 to 50 atoms): 50 to 135 s each on 16 vCPUs (Intel Xeon)."]}